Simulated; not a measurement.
{"title": "Ordered monolayers of R–SiMe₂(NMe₂) (R = octyl) on Si(111), with one OH on each top Si atom", "method": "Plane-wave PAW DFT in VASP 6.6.1, at 0 K with no vibrations. rev-vdW-DF2 relaxed the structures, and r²SCAN+rVV10, optB88-vdW and BEEF-vdW are single points on those. The three vdW-DFs use VASP's recommended PAW datasets at 500 eV, and r²SCAN+rVV10 harder ones at 600 eV. The single points have real-space projectors, a dipole correction and on a metal a finer mesh of k-points than the relaxations. Smearing is Gaussian, of 0.15 eV on a metal and otherwise 0.03, and energies are extrapolated to none. At each density, rigid molecules with extended chains were packed from random starts, the learned potential PET-MAD-S with D3 relaxed and varied the best of those, and DFT relaxed the lowest few. The free molecule is the lowest of up to four conformers, with its chain extended.", "known_errors": "This kind of calculation missed our marks against measured monolayers, each of which was compared at its measured density, or else at the one with the lowest energy per molecule. For 33 layers the change of work function was off by 0.5 to 0.6 eV (69 to 87%, by the functional), mostly too negative, which is about as poor as guessing one value. Only 8 of those were measured from a clean face, and there rev-vdW-DF2 was off by 0.4 eV (56%). The tilts of 22 were off by 23° (109%), mostly too large. The thicknesses of 13 were off by 18%, and the densities of 18 by 19%, both mostly too small. The energies are unchecked. A second, harder search of 55 random layers found a packing over 0.1 eV lower for 3 of them, by up to 0.3 eV (16%). It moved their changes of work function, which depend strongly on the packing, by about 0.14 eV (12%) on average, and by up to 1.6 eV. Finer k-points moved 16 layers' energies by at most 0.02 eV (0.3% on average). The layer is a perfect crystal with at most three molecules in its cell, on a flat face. So small a cell can space the heads unevenly, which overstates a layer's crowding. A real layer has disordered chains, domains and pinholes, and may rebuild the face, as thiolates do on Cu, Ag and Au by binding adatoms. The search started from the stated form of the head, with acidic protons free to move, so another form may be lower. No barrier to forming the layer, or to its falling apart, was calculated. The energies leave out the entropy that a gas loses on binding, and any solvent, so they don't by themselves say which density forms. ", "face": {"name": "Si(111), with one OH on each top Si atom", "made": "The slab was cut from the bulk crystal, with 3 bilayers and an H-capped back. The lowest bilayer and its H are held. The best arrangements from annealing with the learned potential PET-MAD-S were at most 0.01 eV lower in DFT. It keeps the lattice constants of r²SCAN+rVV10, and was relaxed again in each layer's own cell.", "caveat": "The full, ordered layer is an idealised ending."}, "molecule": {"formula": "C₁₂H₂₉NSi", "smiles": "CN(C)[Si](C)(C)CCCCCCCC", "R": "octyl"}, "equation": "O–H* + R–SiMe₂(NMe₂) → O–SiMe₂R* + HNMe₂", "notation": "* marks what is on the face, and a negative energy is downhill from the clean face and the gas. A tilt is from the face's normal, and the thickness runs from the clean face's highest atom to each molecule's highest, both other than H, and is averaged over the cell's molecules. The change of work function is that of the vacuum level over the face, against that under the slab. It leaves out band bending.", "layers": [{"molecules_per_nm²": 3.13, "area_per_molecule_Å²": 32.0, "molecules_in_the_cell": 2, "k_points": "2×3", "energy_of_the_equation_per_molecule_eV": {"rev-vdW-DF2": -0.9, "r²SCAN+rVV10": -0.95, "optB88-vdW": -1.24, "BEEF-vdW": -0.6}, "energy_per_area_in_rev-vdW-DF2_eV_per_nm²": -2.8, "change_of_work_function_eV": {"rev-vdW-DF2": -0.33, "r²SCAN+rVV10": -0.3, "optB88-vdW": -0.33, "BEEF-vdW": -0.36}, "tilt_of_each_tail_degrees": [46, 32], "thickness_Å": 9.7, "gauche_bonds_within_the_cell's_tails": 0, "each_molecule's_bonds_to_the_face_Å": ["Si–O 1.68", "Si–O 1.67"], "packings_relaxed_with_the_potential": 80, "DFT's_other_packings_above_it_eV_per_molecule": [0.01, 0.04], "notes_on_the_results": {"doubts": ["One of the face's O has moved by 0.9 Å under the layer, and the values include that change of the face."]}}, {"molecules_per_nm²": 2.61, "area_per_molecule_Å²": 38.4, "molecules_in_the_cell": 1, "k_points": "3×3", "energy_of_the_equation_per_molecule_eV": {"rev-vdW-DF2": -1.26, "r²SCAN+rVV10": -1.28, "optB88-vdW": -1.62, "BEEF-vdW": -1.13}, "energy_per_area_in_rev-vdW-DF2_eV_per_nm²": -3.3, "change_of_work_function_eV": {"rev-vdW-DF2": -0.2, "r²SCAN+rVV10": -0.17, "optB88-vdW": -0.2, "BEEF-vdW": -0.23}, "tilt_of_each_tail_degrees": [53], "thickness_Å": 8.0, "gauche_bonds_within_the_cell's_tails": 0, "each_molecule's_bonds_to_the_face_Å": ["Si–O 1.68"], "packings_relaxed_with_the_potential": 67, "DFT's_other_packings_above_it_eV_per_molecule": [0.07, 0.08]}, {"molecules_per_nm²": 2.23, "area_per_molecule_Å²": 44.8, "molecules_in_the_cell": 2, "k_points": "1×3", "energy_of_the_equation_per_molecule_eV": {"rev-vdW-DF2": -1.25, "r²SCAN+rVV10": -1.27, "optB88-vdW": -1.59, "BEEF-vdW": -1.14}, "energy_per_area_in_rev-vdW-DF2_eV_per_nm²": -2.8, "change_of_work_function_eV": {"rev-vdW-DF2": -0.08, "r²SCAN+rVV10": -0.06, "optB88-vdW": -0.08, "BEEF-vdW": -0.11}, "tilt_of_each_tail_degrees": [51, 60], "thickness_Å": 7.8, "gauche_bonds_within_the_cell's_tails": 0, "each_molecule's_bonds_to_the_face_Å": ["Si–O 1.67", "Si–O 1.67"], "packings_relaxed_with_the_potential": 80, "DFT's_other_packings_above_it_eV_per_molecule": [0.0, 0.15]}], "between_the_densities": {"molecules_per_nm²_with_the_lowest_energy_per_molecule": {"rev-vdW-DF2": 2.61, "r²SCAN+rVV10": 2.61, "optB88-vdW": 2.61, "BEEF-vdW": 2.23}, "one_density_is_within_0.05_eV_of_the_lowest_in_every_method": true, "energy_of_each_added_molecule_eV": {"from 2.23 to 2.61 per nm²": {"rev-vdW-DF2": -1.3, "r²SCAN+rVV10": -1.4, "optB88-vdW": -1.8, "BEEF-vdW": -1.0}, "from 2.61 to 3.13 per nm²": {"rev-vdW-DF2": 0.9, "r²SCAN+rVV10": 0.7, "optB88-vdW": 0.7, "BEEF-vdW": 2.0}}, "note": "An added molecule's energy is a small difference between two layers, which magnifies their errors several times."}, "structure_of_one_layer": {"molecules_per_nm²": 2.61, "cell_Å": [[-5.766, 3.329, 0.0], [-5.766, -3.329, 0.0], [0.0, 0.0, 42.0]], "atoms_Å": ["Si -5.77 1.11 2.50 held", "H -5.77 1.11 1.00 held", "Si -7.69 0.00 3.28 held", "Si -3.82 -0.01 5.63", "Si -5.76 -1.11 6.37", "Si -7.71 2.21 8.95", "Si -9.70 1.07 9.63", "O -10.08 0.90 11.25", "Si -1.92 1.11 2.50 held", "H -1.92 1.11 1.00 held", "Si -3.84 0.00 3.28 held", "Si -5.79 -3.35 5.64", "Si -7.70 2.21 6.53", "Si -3.83 2.23 8.73", "Si -5.70 1.08 9.53", "O -5.45 0.89 11.19", "H -5.01 1.64 11.64", "Si -3.84 -2.22 2.50 held", "H -3.84 -2.22 1.00 held", "Si 0.00 0.00 3.28 held", "Si -7.69 0.02 5.63", "Si -9.60 -1.10 6.39", "Si -5.76 -1.11 8.70", "Si -1.91 1.17 9.55", "O -1.87 1.43 11.22", "H -6.74 -1.76 11.58", "Si -3.93 -2.27 12.88", "C -5.30 -1.30 13.73", "C -2.26 -1.46 13.00", "C -3.90 -3.98 13.66", "C -3.19 -4.03 15.03", "C -3.17 -5.44 15.62", "C -2.14 -5.67 16.74", "C -2.03 -7.14 17.12", "C -0.89 -7.46 18.10", "C -0.73 -8.96 18.33", "C 0.41 -9.31 19.29", "H -5.44 -0.30 13.29", "H -6.25 -1.85 13.68", "H -5.04 -1.18 14.80", "H -1.51 -2.07 12.46", "H -2.26 -0.45 12.56", "H -1.92 -1.38 14.05", "H -3.38 -4.68 12.98", "H -4.94 -4.35 13.78", "H -2.14 -3.69 14.90", "H -3.65 -3.32 15.74", "H -2.94 -6.15 14.81", "H -4.18 -5.71 15.98", "H -1.16 -5.31 16.39", "H -2.39 -5.05 17.63", "H -2.99 -7.49 17.55", "H -1.87 -7.73 16.20", "H 0.05 -7.05 17.70", "H -1.07 -6.95 19.06", "H -1.68 -9.38 18.71", "H -0.56 -9.46 17.35", "H 0.52 -10.40 19.41", "H 1.37 -8.92 18.91", "H 0.24 -8.87 20.28"]}, "run_times": ["rev-vdW-DF2 relaxation of a molecule in VASP, with the learned potential PET-MAD-S choosing the steps, 4 runs (43 atoms): 405 to 724 s each on 32 vCPUs (AMD EPYC).", "single points of a molecule in VASP, in rev-vdW-DF2, optB88-vdW, BEEF-vdW (43 atoms): 552 s on 32 vCPUs (AMD EPYC).", "single points of a molecule in VASP, in r²SCAN+rVV10 (43 atoms): 571 s on 32 vCPUs (AMD EPYC).", "rev-vdW-DF2 relaxation of a molecule in VASP, with the learned potential PET-MAD-S choosing the steps (10 atoms): 458 s on 8 vCPUs (AMD EPYC).", "single points of a molecule in VASP, in rev-vdW-DF2, optB88-vdW, BEEF-vdW (10 atoms): 708 s on 8 vCPUs (AMD EPYC).", "single points of a molecule in VASP, in r²SCAN+rVV10 (10 atoms): 599 s on 8 vCPUs (AMD EPYC).", "search over packings with the learned potential PET-MAD-S and D3, 2 runs (111 to 129 atoms): 684 to 849 s each on 32 vCPUs (Intel Xeon).", "rev-vdW-DF2 relaxation in VASP, with the learned potential PET-MAD-S choosing the steps, 12 runs (60 to 129 atoms): 225 to 1,303 s each on 32 vCPUs (AMD EPYC, Intel Xeon).", "rev-vdW-DF2 relaxation in VASP, with the learned potential PET-MAD-S choosing the steps, 4 runs (27 to 45 atoms): 272 to 937 s each on 16 vCPUs (AMD EPYC).", "single points in VASP, in rev-vdW-DF2, optB88-vdW, BEEF-vdW, 4 runs (60 to 129 atoms): 223 to 771 s each on 32 vCPUs (AMD EPYC, Intel Xeon).", "single points in VASP, in r²SCAN+rVV10, 6 runs (27 to 129 atoms): 204 to 811 s each on 32 vCPUs (AMD EPYC).", "single points in VASP, in rev-vdW-DF2, with spin, 3 runs (60 to 129 atoms): 197 to 766 s each on 32 vCPUs (AMD EPYC, Intel Xeon).", "single points in VASP, in rev-vdW-DF2, optB88-vdW, BEEF-vdW, 2 runs (27 to 45 atoms): 273 to 538 s each on 16 vCPUs (AMD EPYC).", "search over packings with the learned potential PET-MAD-S and D3 (60 atoms): 292 s on 16 vCPUs (AMD EPYC)."]}